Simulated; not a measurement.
{"series": "Local modes of P_Si–P_Si(0) across hosts", "what_changes": "the host", "about": "These values are gathered from the members' own records, and the series may have further members that aren't given here. A pair of members is compared in the methods that have both. The methods disagree on it if two put it in opposite orders, each by more than any stated margin, and it's otherwise too close to tell if one is within that margin. Signs are counted likewise. A percentage is null where the mean size is within the margin. Agreement between methods doesn't show that they're right.", "quantities": [{"quantity": "the harmonic wavenumber of the highest local vibrational mode of the defect's light atoms and their neighbours, in cm⁻¹", "methods_and_checks": ["Plane-wave PAW DFT in VASP, by finite displacements, in cells of 64 to 224 sites. Each method relaxes the defect itself, on one fixed lattice. A mode counts as local only outside the host's phonon bands, so a defect with none may still vibrate faster than one whose mode lies in a gap between them. Another method's value is for the mode that is highest in r²SCAN, though it may not be that method's own highest. It's r²SCAN's value times their ratio, which may be from a smaller cell or fewer k-points. A small v is a vacancy. For modes of heavier atoms, r²SCAN passed a check against 45 measured lines in semiconductors, with none in an oxide. It found no mode for one. Its harmonic values of the rest were 2.0% off on average and 9% at worst, and its changes between defects in one host were 8% off, with the right sign in 269 of the 270 that were over 3%. HSE06 was about 2% off, and PBEsol and RPBE 3 to 4% too low."], "members": [{"member": "hafnon, HfSiO₄", "note": "In r²SCAN it lies 2% above the host's phonon bands, but so near them that the longest longitudinal optical waves, which the cell lacks, may reach it. The light atom with the largest share is P (29%), which is nearest to O at 1.53 Å and O at 1.54 Å. Its form may be metastable in r²SCAN.", "r²SCAN": 1144.0, "HSE06": 1155.0, "PBEsol": 1122.0, "RPBE": 1132.0}, {"member": "orthorhombic Si₂N₂O", "note": "In r²SCAN it lies 8% above the host's phonon bands. The light atom with the largest share is P (18%), which is nearest to N at 1.53 Å and O at 1.58 Å.", "r²SCAN": 1311.0, "HSE06": 1320.0, "PBEsol": 1279.0, "RPBE": 1271.0}, {"member": "zircon, ZrSiO₄", "note": "In r²SCAN it lies 2% above the host's phonon bands, but so near them that the longest longitudinal optical waves, which the cell lacks, may reach it. The light atom with the largest share is P (26%), which is nearest to O at 1.53 Å and O at 1.53 Å. Its form may be metastable in r²SCAN.", "r²SCAN": 1124.0, "HSE06": 1134.0, "PBEsol": 1099.0, "RPBE": 1107.0}, {"member": "β-Si₃N₄", "note": "In r²SCAN it lies 13% above the host's phonon bands. The light atom with the largest share is P (18%), which is nearest to N at 1.54 Å and N at 1.70 Å.", "r²SCAN": 1263.0, "HSE06": 1273.0, "PBEsol": 1235.0, "RPBE": 1232.0}], "agreement": {"margin": 10.0, "all methods": {"on_each_member's_sign": {"agree": 4, "disagree": 0}, "on_each_pair's_order": {"agree": 6, "disagree": 0}}, "HSE06 against r²SCAN": {"on_each_member's_sign": {"agree": 4, "disagree": 0}, "on_each_pair's_order": {"agree": 6, "disagree": 0}, "mean_difference": 10.0, "mean_absolute_difference_as_percent_of_the_mean_size": 0.8, "mean_absolute_difference_in_changes_between_members_as_percent_of_their_mean_size": 0.9}, "PBEsol against r²SCAN": {"on_each_member's_sign": {"agree": 4, "disagree": 0}, "on_each_pair's_order": {"agree": 6, "disagree": 0}, "mean_difference": -26.8, "mean_absolute_difference_as_percent_of_the_mean_size": 2.2, "mean_absolute_difference_in_changes_between_members_as_percent_of_their_mean_size": 4.9}, "RPBE against r²SCAN": {"on_each_member's_sign": {"agree": 4, "disagree": 0}, "on_each_pair's_order": {"agree": 6, "disagree": 0}, "mean_difference": -25.0, "mean_absolute_difference_as_percent_of_the_mean_size": 2.1, "mean_absolute_difference_in_changes_between_members_as_percent_of_their_mean_size": 14.4}}}]}